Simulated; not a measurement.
{"material": "I4/mmm Hf₃Te₂(001) on Fm-3m MgO(100)", "family": "metals on semiconductors and insulators", "design": {"substrate": "MgO", "film": "Hf3Te2", "fit": 1}, "method": "One abrupt interface between two stoichiometric slabs in vacuum, at 0 K, with the film strained to the substrate. Indices are on the axes of each space group's standard setting. Each crystal was relaxed beforehand in r²SCAN+rVV10 in VASP. The learned potential PET-MAD ranked its faces and endings, and with D3 chose the arrangement, and but for magnetic metals and some other magnets set the film's thinning and inner displacements and each slab's far face, which DFT holds as they are. r²SCAN+rVV10 in our DFT code (PAW, 480 eV, dipole correction) relaxed up to 6 Å on each side of the interface, and the same atoms of each slab alone, for up to three pairs of endings. The values are those of the pair with the highest work of separation less the cost of its two cuts, which is the potential's less what the bare slabs gain in DFT. Band edges are those of the unstrained bulk crystals in HSE06, plus any spin–orbit shift from r²SCAN in VASP, lined up by the atoms' potentials in each slab's middle, and followed to the interface along any field there.", "check_against_measurements": {"summary": "The barriers were compared with published measurements on 249 pairs, whatever face was measured and with a pair's two barriers related by its measured gap, and were 0.45 eV off for electrons and 0.53 for holes (root mean square), with the largest misses on wide gaps. Their differences between two substrates under one metal beat predicting none, though for electrons only narrowly without the gaps of over 5 eV, but those between two metals on one substrate didn't: they were 0.44 eV off against 0.38, though 70% of those measured at 0.2 eV or more had the right sign. The works were compared with those of 62 pairs, mostly from liquid drops on ceramics or glass and then raised by 28% (the median by which the solid metals' calculated surface energies exceed their liquids' measured surface tensions), and were 0.76 J/m² too high on average, most of all on nitrides, SiC and diamond, and their differences were worse than predicting none (1.04 against 0.54 J/m²). The dipole is unchecked. Where two metals' barriers were calculated to differ by 0.65 eV or more, the measured difference was typically a third of that, so a ranking of metals is the calculation's, and may not hold in real contacts. The 25 electron barriers that were calculated at 0.6 eV or less, with 1.5 eV or more for holes, were 0.5 eV too low on average. About a fifth of the library was added after this comparison: most of its magnets, ordered alloys and semimetals, every crystal of over 24 atoms, and those with Pr, Nd or a noble gas. Eleven electron barriers with those metals, seven of them Cr's, were then 0.77 eV off, or 0.43 without Cr on BN, which was 2.2 eV too low. Three more were stopped unfinished.", "properties": {"electron barrier": {"bar": "missed, with an error in a change of substrate of 0.63 eV, against a bar of 0.40 and 1.31 for predicting no change", "least_change_taken_as_resolved": "0.65 eV"}, "hole barrier": {"bar": "missed, with an error in a change of substrate of 0.80 eV, against a bar of 0.40 and 1.71 for predicting no change", "least_change_taken_as_resolved": "0.8 eV"}}, "failed": {"a barrier's change between two metals on one substrate": "an error of 0.44 eV, against a bar of 0.40 and 0.38 for predicting no change", "work of separation": "an error in a change of 1.04 J/m², against a bar of 0.45 and 0.54 for predicting no change"}}, "warnings": ["Nothing tests how far the two crystals would react in time, or whether this interface could be grown. Other faces, endings or oxygen contents can give very different values."], "caution": "Some of these results are doubtful; see the notes after them.", "substrate": {"formula": "MgO", "space_group": "Fm-3m", "lattice_lengths_A": [4.185, 4.185, 4.185], "face": "(100)", "cells_in_the_ending": 1, "outer_planes_before_relaxing": "MgO, MgO at 2.1 Å", "on_the_relaxed_bare_face": "each element's outermost atom lies at a depth of 0.0 Å for O and 0.0 Å for Mg", "hse06_gap_eV": 6.69, "r2scan_rvv10_gap_without_spin_orbit_coupling_eV": 5.78, "spin_orbit_coupling_included": false, "bare_ionisation_energy_eV": 6.3, "bare_electron_affinity_eV": -0.39}, "film": {"formula": "Hf3Te2", "space_group": "I4/mmm", "lattice_lengths_A": [3.68, 3.68, 18.276], "face": "(001)", "cells_in_the_ending": 1, "outer_planes_before_relaxing": "Te, Hf at 1.3 Å", "on_the_relaxed_bare_face": "each element's outermost atom lies at a depth of 0.0 Å for Te and 1.3 Å for Hf", "note": "The lattice lengths are the unstrained crystal's, and the bare levels the strained film's.", "bare_work_function_eV": 4.11}, "fit": "5 cells of Hf₃Te₂(001) on 8 of MgO(100), with [120] along [001], in 70.0 Å² and 194 atoms; the film is strained by +1.7% and +1.7% in the plane and −0.9% along its normal", "values": {"electron_barrier_eV": 4.55, "hole_barrier_eV": 2.14, "work_of_separation_J_per_m2": 0.36, "shortest_distance_across_A": 3.31, "interface_dipole_eV": -0.05}, "standard_errors": {}, "definitions": {"electron_barrier_eV": "The substrate's conduction edge less the Fermi level.", "hole_barrier_eV": "The Fermi level less the substrate's valence edge.", "work_of_separation_J_per_m2": "The energy to part the interface into two relaxed slabs, with the film still strained.", "shortest_distance_across_A": "The shortest distance between an atom of the substrate and one of the film.", "interface_dipole_eV": "How far joining raises the film's levels against the substrate's, from where a common vacuum level puts them."}, "search": ["the learned potential PET-MAD, with D3's dispersion, relaxed 32 placings, and has a work of separation of 0.56 J/m² for this one", "MgO ends, before relaxing and in one cell of its face, in MgO, MgO at 2.1 Å", "Hf₃Te₂ ends, before relaxing and in one cell of its face, in Te, Hf at 1.3 Å"], "other_endings": [], "bonding": "shortest distance across 3.31 Å (Te–O, the film's atom first); contacts within 1.17 times their covalent radii and 0.7 Å of both atoms' shortest: none", "structure": {"cell_A": [[5.918, 5.918, 0.0], [-5.918, 5.918, 0.0], [0.0, 0.0, 48.0]], "symbols": "Mg O Mg O Mg O Mg O Mg O Mg O Mg O Mg O Mg O Mg O Mg O Mg O Mg O Mg O Mg O Mg O Mg O Mg O Mg O Mg O Mg O Mg O Mg O Mg O Mg O Mg O Mg O Mg O Mg O Mg O Mg O Mg O Mg O Mg O Mg O Mg O Mg O Mg O Mg O Mg O Mg O Mg O Mg O Mg O Mg O Mg O Mg O Mg O Mg O Mg O Mg O Mg O Mg O Mg O Mg O Mg O Mg O Mg O Mg O Mg O Mg O Mg O Mg O Mg O Mg O Mg O Mg O Mg O Mg O Mg O Mg O Mg O Te Hf Hf Hf Te Te Hf Hf Hf Te Te Hf Hf Hf Te Te Hf Hf Hf Te Te Hf Hf Hf Te Te Hf Hf Hf Te Te Hf Hf Hf Te Te Hf Hf Hf Te Te Hf Hf Hf Te Te Hf Hf Hf Te", "substrate_atoms": 144, "positions_from_the_learned_potential_A": [[2.96, 8.88, 6.56], [-1.48, 4.44, 6.54], [-1.48, 4.44, 8.65], [2.96, 8.88, 8.66], [-0.0, 5.92, 10.74], [-1.48, 4.44, 10.76], [-1.48, 4.44, 12.84], [-2.96, 5.92, 12.84], [-2.96, 2.96, 14.93], [-1.48, 4.44, 14.93], [-1.48, 4.44, 17.02], [-0.0, 2.96, 17.02], [-2.96, 2.96, 19.13], [-1.48, 4.44, 19.1], [-1.48, 4.44, 21.23], [-2.96, 2.96, 21.18], [2.95, 8.88, 23.3], [-1.48, 4.44, 23.29], [-2.96, 5.92, 6.56], [-1.48, 7.4, 6.54], [-1.48, 7.4, 8.65], [-2.96, 5.92, 8.66], [-0.0, 8.88, 10.74], [-1.48, 7.4, 10.76], [-1.48, 7.4, 12.84], [2.96, 2.96, 12.84], [-2.96, 5.92, 14.93], [-1.48, 7.4, 14.93], [-1.48, 7.4, 17.02], [-0.0, 5.92, 17.02], [-2.96, 5.92, 19.13], [-1.48, 7.4, 19.1], [-1.48, 7.4, 21.23], [-2.96, 5.92, 21.2], [-2.96, 5.91, 23.34], [-1.47, 7.39, 23.29], [5.92, 5.92, 6.56], [1.48, 1.48, 6.54], [1.48, 1.48, 8.65], [5.92, 5.92, 8.66], [2.96, 2.96, 10.74], [1.48, 1.48, 10.76], [1.48, 1.48, 12.84], [0.0, 2.96, 12.84], [0.0, 0.0, 14.93], [1.48, 1.48, 14.93], [1.48, 1.48, 17.02], [-2.96, 5.92, 17.02], [0.0, 0.0, 19.13], [-4.44, 7.4, 19.1], [1.48, 1.48, 21.24], [0.0, 0.0, 21.2], [5.92, 5.92, 23.34], [-4.44, 7.4, 23.33], [-0.0, 2.96, 6.56], [1.48, 4.44, 6.54], [1.48, 4.44, 8.65], [-0.0, 2.96, 8.66], [2.96, 5.92, 10.74], [1.48, 4.44, 10.76], [1.48, 4.44, 12.84], [0.0, 5.92, 12.84], [-0.0, 2.96, 14.93], [1.48, 4.44, 14.93], [1.48, 4.44, 17.02], [2.96, 2.96, 17.02], [0.0, 2.96, 19.13], [1.48, 4.44, 19.1], [1.48, 4.44, 21.23], [0.01, 2.96, 21.2], [-0.0, 2.96, 23.35], [1.49, 4.45, 23.3], [-0.0, 5.92, 6.56], [1.48, 7.4, 6.54], [1.48, 7.4, 8.65], [-0.0, 5.92, 8.66], [2.96, 8.88, 10.74], [1.48, 7.4, 10.76], [1.48, 7.4, 12.84], [0.0, 8.88, 12.84], [-0.0, 5.92, 14.93], [1.48, 7.4, 14.93], [1.48, 7.4, 17.02], [2.96, 5.92, 17.02], [-0.0, 5.92, 19.13], [1.48, 7.4, 19.1], [1.48, 7.4, 21.21], [0.0, 5.92, 21.19], [0.01, 5.92, 23.31], [1.48, 7.4, 23.26], [-0.0, 8.88, 6.56], [1.48, 10.36, 6.54], [1.48, 10.36, 8.65], [-0.0, 8.88, 8.66], [-2.96, 5.92, 10.74], [1.48, 10.36, 10.76], [-4.44, 4.44, 12.84], [-5.92, 5.92, 12.84], [-0.0, 8.88, 14.93], [-4.44, 4.44, 14.93], [-4.44, 4.44, 17.02], [-2.96, 2.96, 17.02], [-0.0, 8.88, 19.13], [-4.44, 4.44, 19.1], [-4.44, 4.44, 21.22], [-0.0, 8.88, 21.18], [-0.0, 8.87, 23.3], [1.47, 10.35, 23.28], [2.96, 2.96, 6.56], [4.44, 4.44, 6.54], [4.44, 4.44, 8.65], [2.96, 2.96, 8.66], [5.92, 5.92, 10.74], [4.44, 4.44, 10.76], [4.44, 4.44, 12.84], [2.96, 5.92, 12.84], [2.96, 2.96, 14.93], [4.44, 4.44, 14.93], [4.44, 4.44, 17.02], [-0.0, 8.88, 17.02], [-2.96, 8.88, 19.13], [-1.48, 10.36, 19.1], [4.44, 4.44, 21.23], [-2.96, 8.87, 21.2], [-2.95, 8.88, 23.35], [-1.48, 10.36, 23.29], [2.96, 5.92, 6.56], [4.44, 7.4, 6.54], [4.44, 7.4, 8.65], [2.96, 5.92, 8.66], [-0.0, 2.96, 10.74], [4.44, 7.4, 10.76], [-1.48, 1.48, 12.84], [2.96, 8.88, 12.84], [2.96, 5.92, 14.93], [-1.48, 1.48, 14.93], [4.44, 7.4, 17.02], [5.92, 5.92, 17.02], [2.96, 5.92, 19.13], [-1.48, 1.48, 19.1], [-1.47, 1.48, 21.22], [2.96, 5.92, 21.19], [2.96, 5.92, 23.3], [-1.49, 1.49, 23.29], [2.53, 5.05, 41.46], [1.34, 7.41, 40.15], [2.53, 5.05, 38.49], [1.34, 7.42, 36.82], [2.53, 5.05, 35.52], [1.34, 7.42, 32.44], [2.53, 5.05, 31.14], [1.34, 7.41, 29.47], [2.52, 5.05, 27.82], [-2.2, 8.61, 26.49], [0.17, 9.78, 41.46], [4.9, 6.23, 40.15], [0.16, 9.78, 38.49], [4.9, 6.23, 36.82], [0.16, 9.78, 35.52], [4.89, 6.23, 32.44], [0.16, 9.78, 31.14], [4.9, 6.23, 29.47], [0.17, 9.78, 27.83], [1.35, 7.42, 26.5], [1.35, 1.49, 41.46], [0.16, 3.86, 40.15], [1.35, 1.5, 38.49], [0.16, 3.87, 36.82], [1.34, 1.5, 35.52], [0.16, 3.87, 32.44], [1.34, 1.5, 31.14], [0.16, 3.85, 29.47], [1.34, 1.49, 27.81], [-3.37, 5.05, 26.5], [-1.02, 6.23, 41.46], [-2.21, 8.6, 40.15], [-1.02, 6.23, 38.49], [-2.21, 8.6, 36.82], [-1.02, 6.23, 35.52], [-2.21, 8.6, 32.44], [-1.02, 6.23, 31.14], [-2.21, 8.6, 29.47], [-1.02, 6.23, 27.82], [0.15, 3.86, 26.5], [-2.2, 2.68, 41.46], [-3.39, 5.05, 40.15], [-2.2, 2.68, 38.49], [-3.39, 5.05, 36.82], [-2.21, 2.68, 35.52], [-3.39, 5.05, 32.44], [-2.21, 2.68, 31.14], [-3.38, 5.06, 29.47], [-2.21, 2.67, 27.82], [4.9, 6.22, 26.5]], "relaxed_positions_A": [[2.96, 8.88, 6.56], [-1.48, 4.44, 6.54], [-1.48, 4.44, 8.65], [2.96, 8.88, 8.66], [-0.0, 5.92, 10.74], [-1.48, 4.44, 10.76], [-1.48, 4.44, 12.84], [-2.96, 5.92, 12.84], [-2.96, 2.96, 14.93], [-1.48, 4.44, 14.93], [-1.48, 4.44, 17.02], [0.0, 2.96, 17.02], [-2.96, 2.96, 19.12], [-1.48, 4.44, 19.12], [-1.48, 4.44, 21.23], [-2.96, 2.96, 21.22], [2.96, 8.88, 23.3], [-1.48, 4.44, 23.34], [-2.96, 5.92, 6.56], [-1.48, 7.4, 6.54], [-1.48, 7.4, 8.65], [-2.96, 5.92, 8.66], [-0.0, 8.88, 10.74], [-1.48, 7.4, 10.76], [-1.48, 7.4, 12.84], [2.96, 2.96, 12.84], [-2.96, 5.92, 14.93], [-1.48, 7.4, 14.93], [-1.48, 7.4, 17.02], [0.0, 5.92, 17.02], [-2.96, 5.92, 19.13], [-1.48, 7.4, 19.12], [-1.48, 7.4, 21.23], [-2.96, 5.92, 21.22], [-2.96, 5.92, 23.32], [-1.47, 7.39, 23.34], [5.92, 5.92, 6.56], [1.48, 1.48, 6.54], [1.48, 1.48, 8.65], [5.92, 5.92, 8.66], [2.96, 2.96, 10.74], [1.48, 1.48, 10.76], [1.48, 1.48, 12.84], [0.0, 2.96, 12.84], [0.0, 0.0, 14.93], [1.48, 1.48, 14.93], [1.48, 1.48, 17.02], [-2.96, 5.92, 17.02], [0.0, 0.0, 19.13], [-4.44, 7.4, 19.13], [1.48, 1.48, 21.23], [0.0, 0.0, 21.22], [5.92, 5.92, 23.32], [-4.44, 7.4, 23.36], [-0.0, 2.96, 6.56], [1.48, 4.44, 6.54], [1.48, 4.44, 8.65], [-0.0, 2.96, 8.66], [2.96, 5.92, 10.74], [1.48, 4.44, 10.76], [1.48, 4.44, 12.84], [0.0, 5.92, 12.84], [0.0, 2.96, 14.93], [1.48, 4.44, 14.93], [1.48, 4.44, 17.02], [2.96, 2.96, 17.02], [0.0, 2.96, 19.13], [1.48, 4.44, 19.12], [1.48, 4.44, 21.23], [0.0, 2.96, 21.22], [-0.0, 2.96, 23.32], [1.48, 4.44, 23.34], [-0.0, 5.92, 6.56], [1.48, 7.4, 6.54], [1.48, 7.4, 8.65], [-0.0, 5.92, 8.66], [2.96, 8.88, 10.74], [1.48, 7.4, 10.76], [1.48, 7.4, 12.84], [0.0, 8.88, 12.84], [0.0, 5.92, 14.93], [1.48, 7.4, 14.93], [1.48, 7.4, 17.02], [2.96, 5.92, 17.02], [-0.0, 5.92, 19.12], [1.48, 7.4, 19.12], [1.48, 7.4, 21.22], [0.0, 5.92, 21.22], [-0.0, 5.92, 23.31], [1.48, 7.4, 23.33], [-0.0, 8.88, 6.56], [1.48, 10.36, 6.54], [1.48, 10.36, 8.65], [-0.0, 8.88, 8.66], [-2.96, 5.92, 10.74], [1.48, 10.36, 10.76], [-4.44, 4.44, 12.84], [-5.92, 5.92, 12.84], [0.0, 8.88, 14.93], [-4.44, 4.44, 14.93], [-4.44, 4.44, 17.02], [-2.96, 2.96, 17.02], [-0.0, 8.88, 19.12], [-4.44, 4.44, 19.12], [-4.44, 4.44, 21.23], [-0.0, 8.88, 21.22], [-0.0, 8.88, 23.3], [1.48, 10.35, 23.34], [2.96, 2.96, 6.56], [4.44, 4.44, 6.54], [4.44, 4.44, 8.65], [2.96, 2.96, 8.66], [5.92, 5.92, 10.74], [4.44, 4.44, 10.76], [4.44, 4.44, 12.84], [2.96, 5.92, 12.84], [2.96, 2.96, 14.93], [4.44, 4.44, 14.93], [4.44, 4.44, 17.02], [0.0, 8.88, 17.02], [-2.96, 8.88, 19.13], [-1.48, 10.36, 19.12], [4.44, 4.44, 21.23], [-2.96, 8.88, 21.23], [-2.96, 8.88, 23.32], [-1.48, 10.36, 23.34], [2.96, 5.92, 6.56], [4.44, 7.4, 6.54], [4.44, 7.4, 8.65], [2.96, 5.92, 8.66], [-0.0, 2.96, 10.74], [4.44, 7.4, 10.76], [-1.48, 1.48, 12.84], [2.96, 8.88, 12.84], [2.96, 5.92, 14.93], [-1.48, 1.48, 14.93], [4.44, 7.4, 17.02], [5.92, 5.92, 17.02], [2.96, 5.92, 19.12], [-1.48, 1.48, 19.12], [-1.48, 1.48, 21.23], [2.96, 5.92, 21.22], [2.96, 5.92, 23.31], [-1.48, 1.48, 23.34], [2.53, 5.04, 41.62], [1.35, 7.41, 40.32], [2.53, 5.05, 38.65], [1.35, 7.41, 36.98], [2.53, 5.05, 35.68], [1.35, 7.41, 32.6], [2.53, 5.05, 31.3], [1.34, 7.41, 29.61], [2.53, 5.05, 27.94], [-2.2, 8.6, 26.63], [0.17, 9.78, 41.62], [4.9, 6.23, 40.32], [0.16, 9.78, 38.65], [4.9, 6.23, 36.98], [0.16, 9.78, 35.68], [4.9, 6.23, 32.6], [0.16, 9.78, 31.3], [4.9, 6.23, 29.61], [0.16, 9.78, 27.95], [1.34, 7.42, 26.63], [1.35, 1.49, 41.62], [0.16, 3.86, 40.32], [1.35, 1.49, 38.65], [0.16, 3.86, 36.98], [1.34, 1.49, 35.68], [0.16, 3.86, 32.6], [1.34, 1.5, 31.3], [0.16, 3.86, 29.62], [1.34, 1.49, 27.94], [-3.38, 5.04, 26.63], [-1.02, 6.23, 41.62], [-2.2, 8.59, 40.32], [-1.02, 6.23, 38.65], [-2.21, 8.6, 36.98], [-1.02, 6.23, 35.68], [-2.21, 8.6, 32.6], [-1.02, 6.23, 31.3], [-2.21, 8.6, 29.62], [-1.02, 6.23, 27.94], [0.15, 3.86, 26.63], [-2.2, 2.67, 41.62], [-3.39, 5.04, 40.32], [-2.2, 2.68, 38.65], [-3.39, 5.05, 36.98], [-2.21, 2.68, 35.68], [-3.39, 5.05, 32.6], [-2.21, 2.68, 31.3], [-3.39, 5.05, 29.62], [-2.21, 2.68, 27.95], [4.89, 6.22, 26.63]], "largest_force_eV_per_A": 0.055}, "notes_on_the_results": {"known_limit": "Against measurements of liquid metals on crystals with a gap, this method's works of separation did worse than predicting no change. They are those of ideal, clean faces, and can be many times the measured ones, above all on diamond, SiC and nitrides. Our DFT code often warns that a k-mesh, which is shifted off Γ, lacks the crystal's symmetry. For 107 bulk crystals with that warning, the HSE06 gaps were within 0.1 eV of VASP's. Its effect on the slabs is untested. "}, "run_times": ["structure search with the learned potential PET-MAD and D3 (194 atoms): 215 s on 16 vCPUs (AMD EPYC).", "r²SCAN+rVV10 potentials and edges of a bulk crystal in our DFT code (2 atoms): 6 s on 16 vCPUs (Intel Xeon).", "HSE06 band edges of a bulk crystal in our DFT code (2 atoms): 4 s on 16 vCPUs (AMD EPYC).", "r²SCAN+rVV10 relaxation of a slab in our DFT code, 3 runs (50 to 194 atoms): 54 to 810 s each on 16 vCPUs (AMD EPYC, Intel Xeon).", "r²SCAN+rVV10 single point of a slab in our DFT code, 3 runs (50 to 194 atoms): 48 to 548 s each on 16 vCPUs (AMD EPYC, Intel Xeon)."]}